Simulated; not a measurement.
{"series": "O replaced by 2 F, on a rearranged form of fluorinated monoclinic ZrO₂(-111), with F", "what_changes": "the coverage", "about": "These values are gathered from the members' own records, and the series may have further members that aren't given here. A pair of members is compared in the methods that have both. The methods disagree on it if two put it in opposite orders, each by more than any stated margin, and it's otherwise too close to tell if one is within that margin. Signs are counted likewise. A percentage is null where the mean size is within the margin. Agreement between methods doesn't show that they're right.", "quantities": [{"quantity": "the mean energy of O(surface) + 2 HF(g) → 2 F(surface) + H₂O(g), in eV", "methods_and_checks": ["r²SCAN+rVV10, on the lowest structures that a search on learned potentials and DFT's relaxations found. A mean or a change counts from the starting surface. RPBE, rev-vdW-DF2 and HSE06 are single points on the r²SCAN+rVV10 structures and lattice, and of those only rev-vdW-DF2 has dispersion. The cell keeps the untreated lattice, so a modified layer can be strained. Energies have no zero-point, thermal or spin–orbit terms, and none is a barrier. These values haven't been checked against measurements. The starting surface is a rearranged form, which a search with nothing added found below the surface as it was first made."], "members": [{"member": "0.8 per nm², or 1/3 for each (1×1) cell of the unreconstructed face", "note": "Back bonds broken in the cell, besides those of the atoms that were exchanged: 1 (1 of them to the starting surface's bridging OH, NHₓ or F). Added atoms that lie beneath a neighbour: 1. New bonds among the surface's own atoms: 1 Zr–F.", "r²SCAN+rVV10": -1.32, "RPBE": -0.36, "rev-vdW-DF2": -0.95, "HSE06": -0.9}, {"member": "1.5 per nm², or 2/3 for each (1×1) cell of the unreconstructed face", "note": "Back bonds broken in the cell, besides those of the atoms that were exchanged: 6 (3 of them to the starting surface's bridging OH, NHₓ or F). Added atoms that lie beneath a neighbour: 1. Atoms other than H, N, O, S and halogens that lie over 1.2 Å from the starting places that they best match: 1 Zr (up to 2.2 Å; 1 lifted by over 1.5 Å, and at most 2.0).", "r²SCAN+rVV10": -1.29, "RPBE": -1.36, "rev-vdW-DF2": -1.17, "HSE06": -1.27}, {"member": "2.3 per nm², or 1 for each (1×1) cell of the unreconstructed face", "note": "Back bonds broken in the cell, besides those of the atoms that were exchanged: 5 (2 of them to the starting surface's bridging OH, NHₓ or F). Added atoms that lie beneath a neighbour: 2. Atoms other than H, N, O, S and halogens that lie over 1.2 Å from the starting places that they best match: 1 Zr (up to 2.0 Å; 1 lifted by over 1.5 Å, and at most 1.9). New bonds among the surface's own atoms: 1 Zr–F.", "r²SCAN+rVV10": -1.45, "RPBE": -1.1, "rev-vdW-DF2": -1.23, "HSE06": -1.25}, {"member": "3.0 per nm², or 4/3 for each (1×1) cell of the unreconstructed face", "note": "Back bonds broken in the cell, besides those of the atoms that were exchanged: 6 (3 of them to the starting surface's bridging OH, NHₓ or F). Added atoms that lie beneath a neighbour: 3. Atoms other than H, N, O, S and halogens that lie over 1.2 Å from the starting places that they best match: 1 Zr (up to 2.0 Å; 1 lifted by over 1.5 Å, and at most 1.9). New bonds among the surface's own atoms: 1 Zr–F.", "r²SCAN+rVV10": -1.37, "RPBE": -1.0, "rev-vdW-DF2": -1.16, "HSE06": -1.15}, {"member": "4.5 per nm², or 2 for each (1×1) cell of the unreconstructed face", "note": "Back bonds broken in the cell, besides those of the atoms that were exchanged: 10 (4 of them to the starting surface's bridging OH, NHₓ or F). Added atoms that lie beneath a neighbour: 6. Atoms other than H, N, O, S and halogens that lie over 1.2 Å from the starting places that they best match: 2 Zr (up to 2.4 Å; 2 lifted by over 1.5 Å, and at most 2.3). New bonds among the surface's own atoms: 2 Zr–O and 2 Zr–F.", "r²SCAN+rVV10": -1.33, "RPBE": -0.96, "rev-vdW-DF2": -1.11, "HSE06": -1.11}], "agreement": {"margin": 0.03, "all methods": {"on_each_member's_sign": {"agree": 5, "disagree": 0}, "on_each_pair's_order": {"agree": 5, "disagree": 3, "too_close_to_tell": 2}}, "RPBE against r²SCAN+rVV10": {"on_each_member's_sign": {"agree": 5, "disagree": 0}, "on_each_pair's_order": {"agree": 5, "disagree": 3, "too_close_to_tell": 2}, "mean_difference": 0.396, "mean_absolute_difference_as_percent_of_the_mean_size": 31.4, "mean_absolute_difference_in_changes_between_members_as_percent_of_their_mean_size": 562.2}, "rev-vdW-DF2 against r²SCAN+rVV10": {"on_each_member's_sign": {"agree": 5, "disagree": 0}, "on_each_pair's_order": {"agree": 6, "disagree": 1, "too_close_to_tell": 3}, "mean_difference": 0.228, "mean_absolute_difference_as_percent_of_the_mean_size": 16.9, "mean_absolute_difference_in_changes_between_members_as_percent_of_their_mean_size": 137.8}, "HSE06 against r²SCAN+rVV10": {"on_each_member's_sign": {"agree": 5, "disagree": 0}, "on_each_pair's_order": {"agree": 5, "disagree": 2, "too_close_to_tell": 3}, "mean_difference": 0.216, "mean_absolute_difference_as_percent_of_the_mean_size": 16.0, "mean_absolute_difference_in_changes_between_members_as_percent_of_their_mean_size": 221.6}}}, {"quantity": "the rise of the vacuum level over the slab's inside, in eV", "methods_and_checks": ["r²SCAN+rVV10, on the lowest structures that a search on learned potentials and DFT's relaxations found. A mean or a change counts from the starting surface. RPBE, rev-vdW-DF2 and HSE06 are single points on the r²SCAN+rVV10 structures and lattice, and of those only rev-vdW-DF2 has dispersion. The cell keeps the untreated lattice, so a modified layer can be strained. Energies have no zero-point, thermal or spin–orbit terms, and none is a barrier. These values haven't been checked against measurements. The starting surface is a rearranged form, which a search with nothing added found below the surface as it was first made. A rebuilt layer's shift of levels depends on the structure that its search ended in, which all the methods share. In 76 such layers a second search moved it by a mean 22% (0.24 eV) in r²SCAN+rVV10, and by up to 2 eV, with a change of sign. It moved 78 plain overlayers' shifts by a mean 4%, and seven of those by 0.05 to 0.5 eV."], "members": [{"member": "0.8 per nm², or 1/3 for each (1×1) cell of the unreconstructed face", "r²SCAN+rVV10": 0.09, "RPBE": 0.08, "rev-vdW-DF2": 0.08, "HSE06": 0.09}, {"member": "1.5 per nm², or 2/3 for each (1×1) cell of the unreconstructed face", "r²SCAN+rVV10": -0.49, "RPBE": -0.44, "rev-vdW-DF2": -0.45, "HSE06": -0.53}, {"member": "2.3 per nm², or 1 for each (1×1) cell of the unreconstructed face", "r²SCAN+rVV10": -0.31, "RPBE": -0.29, "rev-vdW-DF2": -0.29, "HSE06": -0.33}, {"member": "3.0 per nm², or 4/3 for each (1×1) cell of the unreconstructed face", "r²SCAN+rVV10": -0.16, "RPBE": -0.14, "rev-vdW-DF2": -0.15, "HSE06": -0.17}, {"member": "4.5 per nm², or 2 for each (1×1) cell of the unreconstructed face", "r²SCAN+rVV10": -0.61, "RPBE": -0.56, "rev-vdW-DF2": -0.57, "HSE06": -0.66}], "agreement": {"margin": 0.03, "all methods": {"on_each_member's_sign": {"agree": 5, "disagree": 0}, "on_each_pair's_order": {"agree": 10, "disagree": 0}}, "RPBE against r²SCAN+rVV10": {"on_each_member's_sign": {"agree": 5, "disagree": 0}, "on_each_pair's_order": {"agree": 10, "disagree": 0}, "mean_difference": 0.026, "mean_absolute_difference_as_percent_of_the_mean_size": 9.0, "mean_absolute_difference_in_changes_between_members_as_percent_of_their_mean_size": 8.7}, "rev-vdW-DF2 against r²SCAN+rVV10": {"on_each_member's_sign": {"agree": 5, "disagree": 0}, "on_each_pair's_order": {"agree": 10, "disagree": 0}, "mean_difference": 0.02, "mean_absolute_difference_as_percent_of_the_mean_size": 7.2, "mean_absolute_difference_in_changes_between_members_as_percent_of_their_mean_size": 7.5}, "HSE06 against r²SCAN+rVV10": {"on_each_member's_sign": {"agree": 5, "disagree": 0}, "on_each_pair's_order": {"agree": 10, "disagree": 0}, "mean_difference": -0.024, "mean_absolute_difference_as_percent_of_the_mean_size": 7.2, "mean_absolute_difference_in_changes_between_members_as_percent_of_their_mean_size": 7.5}}}, {"quantity": "the energy to take off ZrF₄(g), in eV", "methods_and_checks": ["r²SCAN+rVV10. Each value is one local removal from the lowest structure that a search found, with ligands from within 5 Å. What stays behind was only relaxed, so a value is an upper bound, and can jump by several eV between members with the atom that was within reach and how well its hole heals. All the methods share those structures, so their agreement doesn't make such a jump a trend in etching. None has been checked against a measurement. RPBE, rev-vdW-DF2 and HSE06 are single points on the r²SCAN+rVV10 structures and lattice, and of those only rev-vdW-DF2 has dispersion. The cell keeps the untreated lattice, so a modified layer can be strained. Energies have no zero-point, thermal or spin–orbit terms, and none is a barrier."], "members": [{"member": "0.8 per nm², or 1/3 for each (1×1) cell of the unreconstructed face", "note": "Bonds cut: 6 Zr–F. It had 4 of its 4 ligands already.", "r²SCAN+rVV10": 3.01, "RPBE": 0.14, "rev-vdW-DF2": 2.16, "HSE06": 1.7}, {"member": "1.5 per nm², or 2/3 for each (1×1) cell of the unreconstructed face", "note": "Bonds cut: 3 Zr–F. It had 4 of its 4 ligands already.", "r²SCAN+rVV10": 2.72, "RPBE": 0.38, "rev-vdW-DF2": 2.04, "HSE06": 1.58}, {"member": "2.3 per nm², or 1 for each (1×1) cell of the unreconstructed face", "note": "Bonds cut: 3 Zr–F. It had 4 of its 4 ligands already.", "r²SCAN+rVV10": 2.73, "RPBE": 0.34, "rev-vdW-DF2": 2.04, "HSE06": 1.55}, {"member": "3.0 per nm², or 4/3 for each (1×1) cell of the unreconstructed face", "note": "Bonds cut: 3 Zr–F. It had 4 of its 4 ligands already. With the rest in its lowest known form it would be 2.63 eV in r²SCAN+rVV10.", "r²SCAN+rVV10": 2.75, "RPBE": 0.43, "rev-vdW-DF2": 2.07, "HSE06": 1.59}, {"member": "4.5 per nm², or 2 for each (1×1) cell of the unreconstructed face", "note": "Bonds cut: 4 Zr–F. It had 4 of its 4 ligands already.", "r²SCAN+rVV10": 2.71, "RPBE": -0.05, "rev-vdW-DF2": 1.91, "HSE06": 1.35}], "agreement": {"margin": 0.03, "all methods": {"on_each_member's_sign": {"agree": 4, "disagree": 1}, "on_each_pair's_order": {"agree": 2, "disagree": 3, "too_close_to_tell": 5}}, "RPBE against r²SCAN+rVV10": {"on_each_member's_sign": {"agree": 4, "disagree": 1}, "on_each_pair's_order": {"agree": 2, "disagree": 3, "too_close_to_tell": 5}, "mean_difference": -2.54, "mean_absolute_difference_as_percent_of_the_mean_size": 91.1, "mean_absolute_difference_in_changes_between_members_as_percent_of_their_mean_size": 241.3}, "rev-vdW-DF2 against r²SCAN+rVV10": {"on_each_member's_sign": {"agree": 5, "disagree": 0}, "on_each_pair's_order": {"agree": 5, "disagree": 0, "too_close_to_tell": 5}, "mean_difference": -0.74, "mean_absolute_difference_as_percent_of_the_mean_size": 26.6, "mean_absolute_difference_in_changes_between_members_as_percent_of_their_mean_size": 73.0}, "HSE06 against r²SCAN+rVV10": {"on_each_member's_sign": {"agree": 5, "disagree": 0}, "on_each_pair's_order": {"agree": 5, "disagree": 0, "too_close_to_tell": 5}, "mean_difference": -1.23, "mean_absolute_difference_as_percent_of_the_mean_size": 44.2, "mean_absolute_difference_in_changes_between_members_as_percent_of_their_mean_size": 93.7}}}]}